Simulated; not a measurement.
{"series": "incorporation of an adatom, as the crystal changes (dopant: In; face: (001)-2×1; cover: none)", "what_changes": "the crystal", "about": "These values are gathered from the members' own records, and the series may have further members that aren't given here. A pair of members is compared in the methods that have both. The methods disagree on it if two put it in opposite orders, each by more than any stated margin, and it's otherwise too close to tell if one is within that margin. Signs are counted likewise. A percentage is null where the mean size is within the margin. Agreement between methods doesn't show that they're right.", "quantities": [{"quantity": "the incorporation energy, in eV", "methods_and_checks": ["Plane-wave PAW DFT on slabs in the DFT code, with no zero-point terms. A learned potential proposed the structures, r²SCAN+rVV10 converged them, and any other method is a single point on those. This sort of energy hasn't been checked against measurements. RPBE has no dispersion term, so can put a state that dispersion binds, as it does a large adsorbed molecule, far too high. The methods' agreement is therefore also counted without it."], "members": [{"member": "Ge", "r²SCAN+rVV10": 0.18, "HSE06-D3(BJ)": 0.29, "rev-vdW-DF2": 0.35, "RPBE": 0.47}, {"member": "Si", "note": "Its own record lists a doubt.", "r²SCAN+rVV10": 0.5, "HSE06-D3(BJ)": 0.59}]}]}